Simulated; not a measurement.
{"formula": "ScAuAs2", "space_group": "P4/nmm", "property": "Bader charges", "method": {"name": "r²SCAN, with Bader's analysis of the density", "program": "our DFT code", "known_error": "In our tests on over 100 crystals, our DFT code's and VASP's mean charges of an element differed by 0.01 e in the median, and by about 0.3 e at most, in perchlorates, where our DFT code's match a calculation with all the electrons."}, "notes": ["Sites are numbered by element in the order of the structure's list, and are given only where an element's atoms differ by 0.05 e or more.", "A Bader charge is not an oxidation state: in a salt it's usually smaller, and in an alloy it also counts how the atoms share the space.", "Our own script averages the atoms' charges, and gives any maximum of the density on a bond between two like atoms of a non-metal or metalloid to those atoms.", "Electrons between the atoms, as in an electride, count as an atom's unless the density has a maximum there.", "The values leave out spin–orbit coupling."], "caution": "The crystal's structure or ground state is in some doubt; see the notes after the results.", "values": {"mean_charges_e": {"Sc": 1.64, "Au": -0.26, "As": -0.69}, "charges_of_unlike_sites_e": {"As1": -0.59, "As2": -0.8}, "mean_basin_volumes_Å3": {"Sc": 11.2, "Au": 19.2, "As": 22.2}}, "structure": {"origin_choice": 2, "cell": {"a": 3.875, "c": 9.96}, "sites": [["Sc", "2c", 0.25, 0.25, 0.2771], ["Au", "2a", 0.75, 0.25, 0], ["As", "2b", 0.75, 0.25, 0.5], ["As", "2c", 0.25, 0.25, 0.7952]], "relaxed_in": "r²SCAN", "starting_structure": "a guess, made by putting other elements into a known structure and scaling its cell"}, "ground_state": {"method": "r²SCAN", "program": "our DFT code", "energy_above_hull_meV_per_atom": 169, "magnetic_order": "none"}, "notes_on_the_results": {"notes": ["The remaining notes are on the crystal's structure and ground state.", "The crystal's relaxation moved far from the starting structure."]}, "run_times": {"this_property": ["Our DFT code, r²SCAN single point with Bader charges (8 atoms, 588 k-points): 14 s on 4 vCPUs (AMD EPYC)."]}}